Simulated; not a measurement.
{"formula": "Ba6Nb2O11", "space_group": "P1", "property": "surface energy and band edges", "of": {"face": "(1 0 -1)", "terminations": ["O, with BaO at 0.23 Å beneath it as cut", "O, with O at 0.12 Å, Ba at 0.25 Å and O at 0.40 Å beneath it as cut"]}, "method": {"name": "r²SCAN on a slab", "program": "dft"}, "notes": ["The slab's two sides differ, so its energy and stress are their means, and any pair of numbers is in the order of the terminations.", "The slab is bare and stoichiometric. A learned potential (PET-OMat) chose its cut.", "The remaining notes are on the crystal's structure and ground state.", "In a wide-gap oxide of Ti, V, Nb, Ta, Mo or W, the gap in r²SCAN is typically 0 to 15% below the measured edge of absorption, by our tests."], "caution": "Some of these results are doubtful; see the notes after them.", "structure": {"cell": {"a": 6.188, "b": 6.196, "c": 20.402, "alpha": 91.09, "beta": 97.44, "gamma": 119.54}, "sites": [["Ba", "1a", 0, 0, 0], ["Ba", "1a", 0.0391, 0.4949, 0.6838], ["Ba", "1a", 0.1097, 0.0774, 0.1837], ["Ba", "1a", 0.1797, 0.0384, 0.3732], ["Ba", "1a", 0.2681, 0.6294, 0.8735], ["Ba", "1a", 0.3885, 0.1807, 0.7159], ["Ba", "1a", 0.4752, 0.7615, 0.2161], ["Ba", "1a", 0.5282, 0.7223, 0.4058], ["Ba", "1a", 0.6174, 0.2939, 0.9053], ["Ba", "1a", 0.659, 0.8078, 0.5894], ["Ba", "1a", 0.7249, 0.3666, 0.0888], ["Ba", "1a", 0.9385, 0.4379, 0.5006], ["Nb", "1a", 0.2952, 0.1173, 0.5447], ["Nb", "1a", 0.3641, 0.6821, 0.0447], ["Nb", "1a", 0.7561, 0.3992, 0.2947], ["Nb", "1a", 0.8281, 0.8347, 0.7946], ["O", "1a", 0.0058, 0.5313, 0.3712], ["O", "1a", 0.0275, 0.4567, 0.9885], ["O", "1a", 0.1259, 0.8378, 0.6024], ["O", "1a", 0.1973, 0.9927, 0.8256], ["O", "1a", 0.1991, 0.7991, 0.1048], ["O", "1a", 0.2346, 0.3456, 0.6014], ["O", "1a", 0.3136, 0.4092, 0.1038], ["O", "1a", 0.3648, 0.8955, 0.4895], ["O", "1a", 0.4165, 0.9578, 0.9868], ["O", "1a", 0.4411, 0.4004, 0.2946], ["O", "1a", 0.4591, 0.6219, 0.7634], ["O", "1a", 0.4641, 0.387, 0.4854], ["O", "1a", 0.5226, 0.5571, 0.985], ["O", "1a", 0.5734, 0.0609, 0.3259], ["O", "1a", 0.6245, 0.2343, 0.6042], ["O", "1a", 0.7032, 0.9018, 0.0988], ["O", "1a", 0.7678, 0.9583, 0.8715], ["O", "1a", 0.8066, 0.2653, 0.2181], ["O", "1a", 0.8288, 0.5202, 0.7948], ["O", "1a", 0.8851, 0.738, 0.2636], ["O", "1a", 0.8872, 0.01, 0.7181], ["O", "1a", 0.9589, -0.0014, 0.4858]], "relaxed_in": "r²SCAN", "starting_structure": "a guess, made by putting other elements into another crystal's structure, and relaxing or resizing it with learned potentials", "slab": {"atoms": 114, "thickness_A": 16.1, "surface_cell": {"a": 6.2, "b": 20.44, "gamma": 82.2}}}, "values": {"mean_surface_energy_J_per_m2": null, "ionisation_energy_eV": null, "electron_affinity_eV": null}, "ground_state": {"method": "r²SCAN", "program": "dft", "energy_above_hull_meV_per_atom": 0, "magnetic_order": "none"}, "notes_on_the_results": {"notes": ["Those differ slightly, which adds to the error of any difference between the runs, and can by itself fail a check.", "As cut, the slab has an electric field inside, from a polar cut or from charge that passes between its sides, and it wasn't relaxed. Another termination of this face needn't have one. Such a field tilts a slab's levels, and makes its energy depend on its thickness. So its figures are unreliable, and none is given as a value.", "The cut breaks 14.3 Ba–O (2.56 to 2.93 Å) and 3.2 Nb–O (1.95 to 2.02 Å) bonds per nm², besides 4.0 Ba–O (3.43 to 3.49 Å) contacts, for the two new faces together."], "on_the_method": {"known_error": "None applies, since it gives no value."}}, "run_times": {"this_property": ["The learned potential PET-OMat, first guess at the structure, which DFT may not use (38 atoms): 11 s on 4 vCPUs (AMD EPYC).", "The learned potential PET-OMat, screening and relaxations of candidate slabs, 7 runs: from 1.9 min (at most 128 atoms, 1 face) to 11 min (at most 128 atoms, 15 faces) on 16 vCPUs (AMD EPYC), summing to 35 min.", "r²SCAN single point, 26 runs: from 15 s (38 atoms, 16 k-points) to 8.8 min (114 atoms, 27 k-points, cell with vacuum) on 16 vCPUs (AMD EPYC), summing to 88 min.", "r²SCAN single point, 6 runs (cell with vacuum): from 11 min (190 atoms, 27 k-points) to 15 min (228 atoms, 18 k-points) on 32 vCPUs (AMD EPYC), summing to 75 min.", "r²SCAN single point, 4 runs (76 atoms, cell with vacuum): from 6.6 min (16 k-points) to 36 min (81 k-points) on 16 vCPUs (AMD EPYC), summing to 82 min.", "r²SCAN single point with band energies (38 atoms, 16 k-points, bands at 1 k-point): 15 s on 16 vCPUs (AMD EPYC).", "r²SCAN single point with band energies (38 atoms, 9 k-points, bands at 1 k-point): 29 s on 4 vCPUs (AMD EPYC).", "HSE06 single point with band energies (38 atoms, 9 k-points, bands at 5 k-points): 70 s on 16 vCPUs (AMD EPYC).", "Together these used 95 vCPU-hours.", "These runs were for 12 cuts of its faces together."]}}